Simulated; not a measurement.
{"material": "C2/c Ta₂O₅(100) on R-3 CaSnO₃(0001)", "family": "junctions of semiconductors and insulators", "design": {"substrate": "CaSnO3 R-3", "film": "Ta2O5", "fit": 1}, "method": "One abrupt interface between two stoichiometric slabs in vacuum, at 0 K, with the film strained to the substrate. Indices are on the axes of each space group's standard setting. Each crystal was relaxed beforehand in r²SCAN+rVV10 in VASP. The learned potential PET-MAD ranked its faces and endings, and with D3 chose the arrangement, and but for magnetic metals and some other magnets set the film's thinning and inner displacements and each slab's far face, which DFT holds as they are. r²SCAN+rVV10 in our DFT code (PAW, 480 eV, dipole correction) relaxed up to 6 Å on each side of the interface, and the same atoms of each slab alone, for up to three pairs of endings. The values are those of the pair with the highest work of separation less the cost of its two cuts, which is the potential's less what the bare slabs gain in DFT. Band edges are those of the unstrained bulk crystals in HSE06, plus any spin–orbit shift from r²SCAN in VASP, lined up by the atoms' potentials in each slab's middle, and followed to the interface along any field there.", "check_against_measurements": {"summary": "The valence offsets were compared with published measurements on 103 pairs, whatever face was measured, and the conduction offsets on 40, many of them derived from measured gaps. They were 0.91 and 0.93 eV off (root mean square). Half of the valence offsets were within 0.38 eV, but 19 missed by over 1 eV, and the worst by 3.9 eV. Sorted afterwards, those with a face that is said to be made neutral by a partly filled plane, or with a warning of a field, did no better than predicting no change, and those with a gap of over 6 eV were about 1.2 eV off. The work and the dipole are unchecked. About a fifth of the library was added after this comparison: most of its magnets, ordered alloys and semimetals, every crystal of over 24 atoms, and those with Pr, Nd or a noble gas.", "properties": {"valence offset": {"bar": "missed, with a mean error in a change of 0.92 eV, against a bar of 0.35 and 1.76 for predicting no change", "least_change_taken_as_resolved": "0.95 eV"}, "conduction offset": {"bar": "missed, with a mean error in a change of 0.70 eV, against a bar of 0.35 and 1.42 for predicting no change", "least_change_taken_as_resolved": "0.95 eV"}}}, "known_limit": "Our DFT code often warns that a k-mesh, which is shifted off Γ, lacks the crystal's symmetry. For 107 bulk crystals with that warning, the HSE06 gaps were within 0.1 eV of VASP's. Its effect on the slabs is untested.", "warnings": ["This is the B form of Ta₂O₅, which is made under pressure, and not the form of usual films.", "Nothing tests how far the two crystals would react in time, or whether this interface could be grown. Other faces, endings or oxygen contents can give very different values."], "substrate": {"formula": "CaSnO3", "space_group": "R-3", "lattice_lengths_A": [5.504, 5.504, 15.254], "face": "(0001)", "cells_in_the_ending": 1, "outer_planes_before_relaxing": "Ca, O₃ at 0.9 Å, Sn at 1.9 Å, Sn at 2.3 Å", "on_the_relaxed_bare_face": "each element's outermost atom lies at a depth of 0.0 Å for Ca, 0.6 Å for O and 1.6 Å for Sn", "hse06_gap_eV": 4.8, "r2scan_rvv10_gap_without_spin_orbit_coupling_eV": 3.74, "spin_orbit_coupling_included": true, "bare_ionisation_energy_eV": 5.34, "bare_electron_affinity_eV": 0.54}, "film": {"formula": "Ta2O5", "space_group": "C2/c", "lattice_lengths_A": [12.798, 4.838, 5.511], "face": "(100)", "cells_in_the_ending": 1, "outer_planes_before_relaxing": "O₂, Ta₂ at 0.8 Å, O₂ at 1.2 Å, O₂ at 2.5 Å", "on_the_relaxed_bare_face": "each element's outermost atom lies at a depth of 0.0 Å for O and 0.8 Å for Ta", "note": "The lattice lengths are the unstrained crystal's, and the bare levels the strained film's.", "hse06_gap_eV": 4.69, "r2scan_rvv10_gap_without_spin_orbit_coupling_eV": 3.68, "spin_orbit_coupling_included": true, "bare_ionisation_energy_eV": 8.87, "bare_electron_affinity_eV": 4.18}, "fit": "2 cells of Ta₂O₅(100) on 2 of CaSnO₃(0001), with [001] along [1-210], in 52.5 Å² and 164 atoms; the film is strained by −0.1% and −1.5% in the plane and +0.6% along its normal", "values": {"valence_offset_eV": -0.7, "conduction_offset_eV": -0.82, "work_of_separation_J_per_m2": 0.8, "shortest_distance_across_A": 2.25, "interface_dipole_eV": 2.83, "alignment": "staggered (type II), with the lower conduction edge in Ta₂O₅ and the higher valence edge in CaSnO₃"}, "standard_errors": {}, "definitions": {"valence_offset_eV": "The film's valence edge less the substrate's.", "conduction_offset_eV": "The film's conduction edge less the substrate's.", "work_of_separation_J_per_m2": "The energy to part the interface into two relaxed slabs, with the film still strained.", "shortest_distance_across_A": "The shortest distance between an atom of the substrate and one of the film.", "interface_dipole_eV": "How far joining raises the film's levels against the substrate's, from where a common vacuum level puts them."}, "search": ["the learned potential PET-MAD, with D3's dispersion, relaxed 32 placings, and has a work of separation of 0.87 J/m² for this one", "CaSnO₃ ends, before relaxing and in one cell of its face, in Ca, O₃ at 0.9 Å, Sn at 1.9 Å, Sn at 2.3 Å", "Ta₂O₅ ends, before relaxing and in one cell of its face, in O₂, Ta₂ at 0.8 Å, O₂ at 1.2 Å, O₂ at 2.5 Å"], "other_endings": [], "bonding": "shortest distance across 2.25 Å (O–Ca, the film's atom first); contacts within 1.17 times their covalent radii and 0.7 Å of both atoms' shortest: O–Ca 9.5 per nm² at 2.25–2.66 Å, Ta–O 3.8 per nm² at 2.37–2.76 Å", "structure": {"cell_A": [[5.504, 0.0, 0.0], [0.0, 9.532, 0.0], [0.0, 0.0, 51.84]], "symbols": "Ca O O O Sn Sn O O O Ca Ca O O O Sn Sn O O O Ca Ca O O O Sn Sn O O O Ca Ca O O O Sn Sn O O O Ca Ca O O O Sn Sn O O O Ca Ca O O O Sn Sn O O O Ca Ca O O O Sn Sn O O O Ca Ca O O O Sn Sn O O O Ca O O Ta Ta O O O O O O Ta Ta O O O O Ta Ta O O O O O O Ta Ta O O O O Ta Ta O O O O O O Ta Ta O O O O Ta Ta O O O O O O Ta Ta O O O O Ta Ta O O O O O O Ta Ta O O O O Ta Ta O O O O O O Ta Ta O O", "substrate_atoms": 80, "positions_from_the_learned_potential_A": [[0.0, 9.53, 6.56], [1.07, 1.77, 7.23], [3.43, 0.04, 7.23], [3.75, 2.96, 7.23], [0.0, 3.18, 8.25], [2.75, 1.59, 8.46], [1.66, 3.0, 9.54], [4.83, 4.7, 9.54], [4.53, 1.83, 9.53], [0.0, 9.53, 10.48], [5.5, 3.18, 11.36], [3.88, 0.17, 12.3], [3.42, 3.27, 12.3], [0.96, 1.32, 12.3], [2.75, 1.59, 13.27], [0.0, 0.0, 13.65], [4.38, 1.42, 14.63], [2.09, 3.08, 14.63], [1.79, 0.26, 14.63], [5.5, 3.18, 15.56], [2.75, 1.59, 16.45], [3.88, 3.35, 17.38], [0.67, 1.68, 17.38], [0.96, 4.5, 17.38], [2.75, 4.77, 18.36], [0.0, 3.18, 18.74], [4.38, 4.6, 19.71], [4.84, 1.5, 19.71], [1.79, 3.44, 19.71], [2.76, 1.58, 20.7], [5.5, 0.06, 21.58], [1.16, 1.81, 22.46], [3.41, 0.06, 22.45], [3.8, 2.88, 22.45], [0.04, 3.16, 23.58], [2.8, 1.61, 23.81], [1.78, 3.1, 24.75], [4.76, 4.7, 24.72], [4.61, 1.71, 24.76], [2.72, 4.97, 25.52], [2.75, 4.77, 6.56], [3.82, 6.53, 7.23], [0.68, 4.81, 7.23], [1.0, 7.72, 7.23], [2.75, 7.94, 8.25], [0.0, 6.35, 8.46], [4.41, 7.77, 9.54], [2.08, 9.46, 9.54], [1.77, 6.6, 9.53], [2.75, 4.76, 10.48], [2.75, 7.94, 11.36], [1.12, 4.94, 12.3], [0.67, 8.04, 12.3], [3.71, 6.09, 12.3], [5.5, 6.36, 13.27], [2.75, 4.77, 13.65], [1.63, 6.18, 14.63], [4.84, 7.85, 14.63], [4.54, 5.03, 14.63], [2.75, 7.94, 15.56], [5.5, 6.36, 16.45], [1.12, 8.11, 17.38], [3.42, 6.45, 17.38], [3.71, 9.27, 17.38], [5.5, 9.53, 18.36], [2.75, 7.94, 18.74], [1.63, 9.36, 19.71], [2.09, 6.26, 19.71], [4.54, 8.21, 19.71], [5.5, 6.36, 20.68], [2.75, 4.71, 21.58], [3.78, 6.53, 22.43], [0.66, 4.85, 22.45], [0.9, 7.72, 22.44], [2.68, 7.96, 23.52], [5.42, 6.34, 23.73], [4.28, 7.63, 24.81], [2.03, 9.51, 24.74], [1.6, 6.71, 24.8], [5.47, 9.34, 25.53], [4.29, 4.68, 45.28], [1.54, 0.24, 45.28], [0.3, 3.79, 44.45], [3.05, 1.13, 44.44], [1.85, 2.63, 44.41], [4.6, 2.29, 44.41], [2.94, 0.53, 42.65], [0.19, 4.39, 42.66], [1.05, 2.17, 41.33], [3.8, 2.75, 41.32], [2.59, 1.25, 40.92], [5.34, 3.67, 40.93], [4.38, 0.43, 40.1], [1.62, 4.5, 40.09], [2.69, 2.11, 38.99], [5.45, 2.81, 39.0], [4.48, 1.28, 38.17], [1.72, 3.62, 38.16], [0.52, 0.37, 37.77], [3.27, 4.55, 37.78], [1.34, 2.92, 36.42], [4.13, 2.0, 36.43], [4.97, 4.55, 35.08], [2.22, 0.37, 35.08], [1.0, 3.64, 34.68], [3.77, 1.31, 34.69], [2.8, 2.81, 33.86], [0.04, 2.12, 33.85], [1.1, 4.49, 32.74], [3.85, 0.44, 32.74], [2.92, 3.66, 31.98], [0.16, 1.27, 31.97], [4.46, 2.77, 31.5], [1.71, 2.16, 31.51], [5.27, 0.44, 30.27], [2.53, 4.49, 30.29], [3.48, 2.23, 28.7], [0.73, 2.71, 28.74], [5.12, 1.19, 28.58], [2.36, 3.75, 28.59], [1.12, 0.36, 27.65], [3.87, 4.59, 27.65], [4.29, 9.44, 45.28], [1.54, 5.01, 45.28], [0.3, 8.56, 44.45], [3.05, 5.9, 44.44], [1.85, 7.4, 44.41], [4.6, 7.06, 44.41], [2.94, 5.3, 42.65], [0.19, 9.16, 42.66], [1.05, 6.94, 41.33], [3.8, 7.52, 41.32], [2.59, 6.02, 40.92], [5.34, 8.44, 40.93], [4.38, 5.2, 40.1], [1.62, 9.27, 40.09], [2.69, 6.88, 38.99], [5.45, 7.57, 39.0], [4.48, 6.05, 38.17], [1.72, 8.39, 38.16], [0.52, 5.14, 37.77], [3.27, 9.32, 37.78], [1.34, 7.69, 36.42], [4.13, 6.77, 36.43], [4.97, 9.32, 35.08], [2.22, 5.13, 35.08], [1.0, 8.41, 34.68], [3.77, 6.07, 34.69], [2.8, 7.58, 33.86], [0.04, 6.88, 33.85], [1.12, 9.27, 32.75], [3.87, 5.19, 32.75], [2.9, 8.45, 31.92], [0.14, 6.02, 31.92], [4.43, 7.51, 31.54], [1.67, 6.95, 31.55], [5.32, 5.43, 30.1], [2.54, 9.03, 30.1], [3.66, 7.08, 28.25], [0.9, 7.38, 28.16], [5.19, 5.89, 28.29], [2.44, 8.57, 28.29], [1.21, 4.9, 27.53], [3.96, 0.01, 27.53]], "relaxed_positions_A": [[0.0, 9.53, 6.56], [1.07, 1.77, 7.23], [3.43, 0.04, 7.23], [3.75, 2.96, 7.23], [0.0, 3.18, 8.25], [2.75, 1.59, 8.46], [1.66, 3.0, 9.54], [4.83, 4.7, 9.54], [4.53, 1.83, 9.53], [0.0, 9.53, 10.48], [5.5, 3.18, 11.36], [3.88, 0.17, 12.3], [3.42, 3.27, 12.3], [0.96, 1.32, 12.3], [2.75, 1.59, 13.27], [0.0, 0.0, 13.65], [4.38, 1.42, 14.63], [2.09, 3.08, 14.63], [1.79, 0.26, 14.63], [5.5, 3.18, 15.56], [2.75, 1.59, 16.45], [3.88, 3.35, 17.38], [0.67, 1.68, 17.38], [0.96, 4.5, 17.38], [2.75, 4.77, 18.36], [0.0, 3.18, 18.74], [4.38, 4.6, 19.71], [4.84, 1.5, 19.71], [1.79, 3.44, 19.71], [2.73, 1.59, 20.68], [5.44, 0.04, 21.52], [1.15, 1.67, 22.54], [3.48, 0.03, 22.73], [3.76, 2.84, 22.42], [0.04, 3.16, 23.5], [2.78, 1.62, 23.9], [1.72, 3.1, 24.72], [4.82, 4.67, 24.61], [4.57, 1.88, 24.8], [2.75, 4.99, 25.18], [2.75, 4.77, 6.56], [3.82, 6.53, 7.23], [0.68, 4.81, 7.23], [1.0, 7.72, 7.23], [2.75, 7.94, 8.25], [0.0, 6.35, 8.46], [4.41, 7.77, 9.54], [2.08, 9.46, 9.54], [1.77, 6.6, 9.53], [2.75, 4.76, 10.48], [2.75, 7.94, 11.36], [1.12, 4.94, 12.3], [0.67, 8.04, 12.3], [3.71, 6.09, 12.3], [5.5, 6.36, 13.27], [2.75, 4.77, 13.65], [1.63, 6.18, 14.63], [4.84, 7.85, 14.63], [4.54, 5.03, 14.63], [2.75, 7.94, 15.56], [5.5, 6.36, 16.45], [1.12, 8.11, 17.38], [3.42, 6.45, 17.38], [3.71, 9.27, 17.38], [5.5, 9.53, 18.36], [2.75, 7.94, 18.74], [1.63, 9.36, 19.71], [2.09, 6.26, 19.71], [4.54, 8.21, 19.71], [5.53, 6.37, 20.63], [2.79, 4.73, 21.51], [3.75, 6.56, 22.5], [0.7, 4.86, 22.38], [0.88, 7.81, 22.51], [2.67, 7.95, 23.64], [5.43, 6.34, 23.7], [4.27, 7.43, 25.02], [2.14, 9.48, 25.12], [1.57, 6.73, 24.76], [5.32, 9.41, 25.38], [4.02, 5.49, 44.7], [1.27, 1.06, 44.7], [0.02, 4.61, 43.86], [2.77, 1.94, 43.86], [1.58, 3.44, 43.82], [4.33, 3.1, 43.82], [2.67, 1.35, 42.07], [-0.09, 5.2, 42.07], [0.78, 2.99, 40.74], [3.53, 3.56, 40.74], [2.32, 2.06, 40.34], [5.07, 4.49, 40.34], [4.11, 1.24, 39.51], [1.35, 5.31, 39.51], [2.41, 2.92, 38.41], [5.17, 3.62, 38.41], [4.21, 2.1, 37.58], [1.45, 4.43, 37.58], [0.25, 1.18, 37.18], [3.0, 5.37, 37.19], [1.07, 3.74, 35.84], [3.86, 2.82, 35.84], [4.69, 5.37, 34.5], [1.95, 1.18, 34.49], [0.73, 4.46, 34.1], [3.49, 2.12, 34.11], [2.52, 3.63, 33.27], [-0.24, 2.93, 33.27], [0.81, 5.3, 32.17], [3.56, 1.26, 32.16], [2.64, 4.48, 31.43], [-0.14, 2.08, 31.38], [4.18, 3.6, 30.92], [1.43, 2.97, 30.94], [4.93, 1.23, 29.72], [2.25, 5.35, 29.78], [3.13, 2.92, 28.04], [0.4, 3.48, 28.41], [4.82, 1.98, 28.01], [2.01, 4.48, 28.15], [0.88, 1.21, 27.18], [3.64, 5.23, 27.23], [4.02, 10.26, 44.7], [1.27, 5.82, 44.7], [0.02, 9.37, 43.86], [2.77, 6.71, 43.86], [1.58, 8.21, 43.82], [4.33, 7.87, 43.82], [2.67, 6.11, 42.07], [-0.09, 9.97, 42.07], [0.78, 7.75, 40.74], [3.53, 8.33, 40.74], [2.32, 6.83, 40.34], [5.07, 9.25, 40.34], [4.11, 6.01, 39.51], [1.35, 10.08, 39.51], [2.41, 7.69, 38.41], [5.17, 8.39, 38.41], [4.21, 6.86, 37.58], [1.45, 9.2, 37.58], [0.25, 5.95, 37.18], [3.0, 10.13, 37.19], [1.07, 8.5, 35.84], [3.86, 7.58, 35.84], [4.69, 10.13, 34.5], [1.95, 5.95, 34.49], [0.73, 9.22, 34.1], [3.49, 6.89, 34.11], [2.52, 8.39, 33.27], [-0.24, 7.7, 33.27], [0.84, 10.09, 32.16], [3.61, 6.0, 32.18], [2.59, 9.3, 31.22], [-0.15, 6.84, 31.29], [4.13, 8.32, 30.96], [1.39, 7.78, 31.0], [5.09, 6.31, 29.46], [2.23, 9.76, 29.42], [3.28, 7.75, 27.82], [0.57, 8.16, 27.29], [4.85, 6.67, 27.61], [2.17, 9.3, 27.48], [0.96, 5.57, 27.05], [3.84, 0.59, 27.07]], "largest_force_eV_per_A": 0.07}, "run_times": ["structure search with the learned potential PET-MAD and D3 (164 atoms): 459 s on 16 vCPUs (AMD EPYC).", "r²SCAN+rVV10 potentials and edges of a bulk crystal in our DFT code, 2 runs (10 to 14 atoms): 6 to 9 s each on 16 vCPUs (AMD EPYC, Intel Xeon).", "HSE06 band edges of a bulk crystal in our DFT code, 2 runs (10 to 14 atoms): 10 to 25 s each on 16 vCPUs (AMD EPYC, Intel Xeon).", "r²SCAN+rVV10 relaxation of a slab in our DFT code, 4 runs (80 to 164 atoms): 41 to 1,577 s each on 16 vCPUs (AMD EPYC, Intel Xeon).", "r²SCAN+rVV10 single point of a slab in our DFT code, 3 runs (80 to 164 atoms): 22 to 132 s each on 16 vCPUs (AMD EPYC)."]}